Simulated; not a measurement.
{"formula": "Ba3In2MoO9", "space_group": "Immm", "property": "band gap", "method": {"name": "HSE06, without phonons or spin–orbit coupling, but for the values that name the coupling", "program": "dft", "known_error": "In our tests on 25 oxides of early transition metals to which it gave 2 to 4 eV, HSE06 missed the measured gap, mostly an edge of absorption, by 0.4 eV on average, and was usually too wide."}, "notes": ["Coordinates of k are in the reciprocal axes of the conventional cell."], "caution": "The crystal's structure or ground state is in some doubt; see the notes after the results.", "structure": {"cell": {"a": 5.889, "b": 8.325, "c": 17.669}, "sites": [["Ba", "4g", 0, 0.2345, 0], ["Ba", "8l", 0, 0.2583, 0.3375], ["In", "2b", 0, 0.5, 0.5], ["In", "2c", 0.5, 0.5, 0], ["In", "4i", 0, 0, 0.1702], ["Mo", "4j", 0.5, 0, 0.3335], ["O", "4h", 0, 0.2424, 0.5], ["O", "8l", 0, 0.2696, 0.1715], ["O", "8m", 0.2495, 0, 0.0872], ["O", "8m", 0.2631, 0, 0.2564], ["O", "8m", 0.2718, 0, 0.4096]], "relaxed_in": "r²SCAN", "starting_structure": "a guess, made by putting other elements into another crystal's structure, and relaxing or resizing it with learned potentials"}, "values": {"band_gap_eV": 2.95, "gap_type": "indirect", "valence_top_at": "Γ", "conduction_bottom_at": "zone-boundary point k = (0, 0, 1)", "least_direct_gap_eV": 3.0, "least_direct_gap_at": "zone-boundary point k = (0, 0, 1)", "band_gap_with_spin_orbit_eV": 2.94}, "ground_state": {"method": "r²SCAN", "program": "dft", "energy_above_hull_meV_per_atom": 0, "band_gap_eV": 2.03, "magnetic_order": "none"}, "notes_on_the_results": {"notes": ["The gap with spin–orbit coupling is HSE06's, less the 0.01 eV that the coupling takes from the gap in r²SCAN on this structure.", "The remaining notes are on the crystal's structure and ground state.", "Learned potentials relaxed some other structures of this formula and put them higher, and DFT didn't calculate them, so one may still be lower."]}, "run_times": {"this_property": ["HSE06 single point with band energies (30 atoms, 32 k-points, bands at 4 k-points): 73 s on 16 vCPUs (AMD EPYC).", "r²SCAN+SOC single point with band energies (30 atoms, 24 k-points, with a search for the band edges over many further k-points): 44 s on 16 vCPUs (AMD EPYC).", "Together these used 31 vCPU-minutes.", "Of these, the runs added for a study of the band edges with spin–orbit coupling (methods run: r²SCAN+SOC) used 12 vCPU-minutes.", "A calculation may also rest on runs that weren't added for it."]}}